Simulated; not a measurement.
{"formula": "K2Ac2Zr3O10", "space_group": "I4/mmm", "property": "orbital make-up of the electronic states", "method": {"name": "r²SCAN, with Löwdin's projections of the states", "program": "our DFT code", "known_error": "In our tests on 61 crystals, our DFT code and VASP agreed within 0.05 eV on a centre and 1 point on a share nine times in ten, but another choice of orbitals often changes a share by 10 to 60% of itself, and typically moves a centre by 0.1 eV, or by 0.3 for an early metal's d and 0.7 for a metal's p."}, "notes": ["Our DFT code projects the states on free atoms' orbitals, made orthogonal by Löwdin's method, and our own script averages over energy, so counts and shares are approximate.", "A shell's centre is the mean energy of the middle 80% of its filled states, over all its element's atoms, and its marks are the means around their 10% and 90% points. Its count includes its share of the bonds, so a formally empty shell has one too.", "What a shell has below the lowest energy that is counted, as in the 2s bands of N, O and F, is left out, so its count can be short.", "Energies are from the valence-band top, and states are counted down to −12 eV, or −17 for K 3p. A shell may have gaps between its marks, so its centre is a mean and needn't be a level. Weight in a distant band can pull a mark far out, and the centre too.", "The shares of the highest filled and the lowest empty state are means over any states that are degenerate with them. Those within 0.3 eV can differ, since a flatter band nearby can outweigh that state.", "The rest of the states lies in shells that aren't named, such as most elements' outer s, or in no orbital, as between the atoms. Most metals' empty p shells aren't projected on, so their neighbours' counts and shares take in part of that weight.", "The d shell of Ac is wide enough to take in part of the neighbours' states, so its weight in the filled states can be too high.", "The f shell of Ac is empty in the free atom, so its count is mixed in from other states, and its weight in the filled states depends much on the projection.", "The values leave out spin–orbit coupling.", "The remaining notes are on the crystal's structure and ground state.", "The gap in r²SCAN is typically 20 to 30% too narrow, by our tests."], "structure": {"cell": {"a": 4.111, "c": 31.33}, "sites": [["K", "4e", 0, 0, 0.2876], ["Ac", "4e", 0, 0, 0.4271], ["Zr", "2a", 0, 0, 0], ["Zr", "4e", 0, 0, 0.1418], ["O", "4c", 0, 0.5, 0], ["O", "4e", 0, 0, 0.066], ["O", "4e", 0, 0, 0.2027], ["O", "8g", 0, 0.5, 0.1262]], "relaxed_in": "r²SCAN", "starting_structure": "a guess, made by putting other elements into another crystal's structure, and relaxing or resizing it with learned potentials"}, "values": {"filled_shells": {"K 3p": {"electrons_per_atom": 6.0, "centre_eV": -11.72, "lower_mark_eV": -11.9, "upper_mark_eV": -11.6}, "Ac 6d": {"electrons_per_atom": 1.0, "centre_eV": -2.42, "lower_mark_eV": -3.6, "upper_mark_eV": -0.9}, "Ac 5f": {"electrons_per_atom": 0.4, "centre_eV": -1.89, "lower_mark_eV": -3.5, "upper_mark_eV": -0.6}, "Zr 4d": {"electrons_per_atom": 1.8, "centre_eV": -2.63, "lower_mark_eV": -3.8, "upper_mark_eV": -0.8}, "O 2p": {"electrons_per_atom": 4.9, "centre_eV": -1.62, "lower_mark_eV": -3.4, "upper_mark_eV": -0.3}}, "shares_within_0.3_eV_of_the_valence_band_top_percent": {"O 2p": 95, "Zr 4d": 1, "Ac 5f": 1, "the rest": 3}, "shares_within_0.3_eV_of_the_conduction_band_bottom_percent": {"Zr 4d": 84, "Ac 6d": 11, "O 2p": 2, "Ac 5f": 2, "the rest": 1}, "shares_of_the_highest_filled_state_percent": {"O 2p": 96, "the rest": 4}, "shares_of_the_lowest_empty_state_percent": {"Zr 4d": 87, "Ac 6d": 11, "Ac 5f": 2}}, "ground_state": {"method": "r²SCAN", "program": "our DFT code", "energy_above_hull_meV_per_atom": 0, "magnetic_order": "none"}, "notes_on_the_results": {"notes": ["The highest energy at which K 3p holds most of the states is −11.61 eV, and the next band begins 7.20 eV above that."]}, "run_times": {"this_property": ["Our DFT code, r²SCAN single point with density of states (17 atoms, 6×6×6 k-mesh, 14×14×14 k-mesh for the density of states): 55 s on 16 vCPUs (Intel Xeon)."]}}